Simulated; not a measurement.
{"reaction": "NbBr5 + Zn(C2H5)2 → Nb(C2H5)Br4 + Zn(C2H5)Br", "what": "Exchange of ligands in the gas: Br on Nb changes places with C2H5 on the Zn of Zn(C2H5)2.", "about": "One reaction of two uncharged molecules in the gas. The first is a precursor for atomic layer or chemical vapour deposition, a fragment of one or the product of its earlier exchanges, and the other a co-reactant, etchant, by-product or radical that it may meet. Such reactions run where doses overlap, and are only analogues of those on a surface. The reaction was listed by rule, so the same pair may react faster in another way, and its molecules may never have been made. Each is taken as a monomer, though some, such as BH3 and many of Al's, dimerise. Formulas show which atoms are joined, and no multiple bonds.", "method": {"program": "PySCF 2.15.1, in Gaussian basis sets with density fitting. Elements beyond Kr have scalar-relativistic core potentials, and lighter ones no relativity.", "search": "The learned potential OrbMol-v2 searched each molecule's shapes, conformers and spins. It sought the path from random guesses with the bonds half made, and by drawing the free molecules together, and followed each saddle down on both sides. Isomers of one complex are taken to interconvert freely.", "structures": "The lowest few forms of each molecule and the lowest path's saddles were relaxed in ωB97X-D3(BJ), in def2-TZVP with def2-SVP on C and H. So were that path's intermediates, and the reactants' complex and the deepest one where the potential binds them by over 34 kJ/mol, in one whole spin. That functional also gave the harmonic vibrations (by finite differences), the dipoles, the Mayer bond orders and the Hirshfeld charges, whose free atoms are spherical, spin-restricted Hartree–Fock ones.", "energies": "Single points on those structures in def2-TZVPD, with no counterpoise correction. ωB97M-V is the main method, and each molecule has the spin that is lowest in it. Open shells are unrestricted, and so is a singlet saddle, pair's complex or molecule with a partly filled d shell, where ωB97X-D3(BJ) finds that lower. Those states were tested for stability only in that functional, from which the others start. The d⁰ molecules of Cr, Ru and Os were tested too, unless a doubt says otherwise, but are taken as open shells only where all four functionals prefer that by 8 kJ/mol or more, since exact exchange favours it. Other singlet molecules are restricted and untested. r²SCAN has no exact exchange, and usually puts barriers too low. Spin–orbit coupling is left out, but for the levels of free O, OH and halogen atoms, which are from separate first-order PBE0 runs in our DFT code.", "CCSD(T)": "On restricted Hartree–Fock orbitals with a frozen core, in def2-TZVPP, plus MP2's change on going to def2-QZVPP. It isn't extrapolated to a complete basis. Transition metals' outer s and p shells, and the d shells of Ga to Br and In to I, are correlated in these valence bases with no counterpoise correction, which overbinds their saddles and complexes (by up to 26 kJ/mol, or 39%, in a few tests in MP2).", "thermal_terms": "Ideal gases at 1 bar, of rigid rotors with unscaled harmonic vibrations, each in one conformer. The entropy of modes under about 100 cm⁻¹ is damped by Grimme's formula. All the methods share these terms.", "rates": "Transition-state theory from the free reactants over each saddle, with Eckart's tunnelling. That is in series with their meeting, as hard spheres 5 Å across, and with the products' parting, by detailed balance with such a meeting (or for a single product, with its falling apart at kT/h). They're forward rates, in the limit of high pressure, with any complex in a steady state. An error of 10 kJ/mol changes one eightfold at 300 °C. The shared entropies' error can be tenfold too, and isn't in the spread."}, "known_errors": ["Against measurements on small molecules, ωB97M-V missed three of our five marks. Its reaction enthalpies are off by 7 kJ/mol on average (8%) in 27 cases with no transition metal, which passed, and by 20 (24%) in 14 with one, which missed. Its 16 rates of abstraction are off threefold on average, which passed. Its 12 other rates are off twentyfold, and their changes between like cases by 106%, which missed. The worst are its only two of transition metals: Ti(NMe2)4 with NH3 is ten million times too slow, for no known reason, and Fe(CO)4 with H2, which changes spin, 20,000 times too fast. Its 20 activation energies are off by 7 kJ/mol (42%), which missed. In that order CCSD(T), which lacks that Ti case, is off by 6%, 16%, elevenfold, eightfold and 21%. Four more cases have no calculated rate. Nearly all the rates are of silanes and germanes, and none is of Mo, W, Ru, Rh or Ir, nor of an exchange between centres, a silylation, an addition to an oxo or a transfer of O.", "In 47 random cases with a rate, most of them small, a separate search from other random starts gave one over ten times higher in 1 (2%), by 300,000 times, and over ten times lower in 2.", "DFT refines only the potential's lowest saddle for a stage, unless that fails. "], "molecules": {"NbBr5": {"spin": "singlet", "reacting_bonds": ["Nb–Br 2.45 Å, order 1.16"], "charges_e": ["Nb +0.61"], "dipole_D": 0.01, "symmetry_number": 6}, "Zn(C2H5)2": {"spin": "singlet", "reacting_bonds": ["Zn–C 1.96 Å, order 0.97"], "charges_e": ["Zn +0.48"], "dipole_D": 0.13, "symmetry_number": 2}, "Nb(C2H5)Br4": {"spin": "singlet", "reacting_bonds": ["Nb–C 2.14 Å, order 1.10"], "charges_e": ["Nb +0.65"], "dipole_D": 1.8, "symmetry_number": 1}, "Zn(C2H5)Br": {"spin": "singlet", "reacting_bonds": ["Zn–Br 2.24 Å, order 1.04"], "charges_e": ["Zn +0.48"], "dipole_D": 2.51, "symmetry_number": 1}}, "reaction_enthalpy_at_298_K_kJ_mol": {"ωB97M-V": -77.3, "PW6B95-D3(BJ)": -66.6, "PBE0-D3(BJ)": -67.2, "r²SCAN-D4": -60.3, "CCSD(T)": -67.4, "range": "17.0 kJ/mol, 25% of their mean size", "signs": "agree"}, "of_which_zero_point_kJ_mol": 3.2, "reaction_entropy_at_298_K_J_mol_K": 2.0, "ωB97M-V_reaction_free_energy_at_1_bar_kJ_mol": {"100 °C": -78.3, "200 °C": -78.8, "300 °C": -79.4, "400 °C": -80.0}, "paths": [{"whole_spin": "singlet", "tries": 80, "path": "The lowest found. A lower one may exist.", "stages": [{"no_barrier": "On the potential the free reactants can fall together into the products' complex with no barrier. ωB97X-D3(BJ) single points at 23 places on that approach, from +3 to -138 kJ/mol over those molecules in their lowest spins, show none over 4 kJ/mol, though one between two of them wouldn't show, and that functional and basis tend to bind more than ωB97M-V does."}], "lowest_complexes_found": [{"what": "the products' complex", "enthalpy_over_the_free_reactants_at_298_K_kJ_mol": {"ωB97M-V": -129.0, "PW6B95-D3(BJ)": -128.4, "PBE0-D3(BJ)": -117.8, "r²SCAN-D4": -104.7, "range": "24.3 kJ/mol, 20% of their mean size", "signs": "agree"}, "entropy_at_298_K_J_mol_K": -177.8, "parting": ["Nb–Br 2.73 Å, order 0.67", "Zn–C 4.22 Å, order 0.00"], "forming": ["Nb–C 2.15 Å, order 1.09", "Zn–Br 2.44 Å, order 0.54"], "other_bonds_between_the_two": ["Nb–C 2.87 Å, order 0.12", "Br–Zn 2.61 Å, order 0.29", "Br–Zn 2.61 Å, order 0.29"], "charge_on_the_first_reactants_atoms_e": -0.07}]}], "rates": {"no_saddle": "The methods enter only by the reaction's free energy, so their agreement says nothing of the rate's error.", "°C": [100, 200, 300, 400], "log10_rate_constant_cm3_per_molecule_and_s": {"hard spheres": [-9.7, -9.6, -9.6, -9.5]}, "ωB97M-V_log10_chance_per_collision": [0.0, 0.0, 0.0, 0.0], "ωB97M-V_limited_at_300_°C_by": "the reactants' meeting, so this is only a ceiling, and the need to line up can make the real rate far lower"}, "run_times": ["search over shapes, conformers and spins, with the learned potential OrbMol-v2, 4 runs (6 to 15 atoms): 20 to 46 s each on 4 vCPUs (AMD EPYC).", "ωB97X-D3(BJ) relaxations and vibrations, and single points in four functionals, in PySCF, 3 runs (6 to 15 atoms): 303 to 1,442 s each on 8 vCPUs (AMD EPYC).", "ωB97X-D3(BJ) relaxations and vibrations, and single points in four functionals, in PySCF (9 atoms): 320 s on 4 vCPUs (AMD EPYC).", "search for a reaction's path, with the learned potential OrbMol-v2 (21 atoms): 487 s on 16 vCPUs (AMD EPYC).", "ωB97X-D3(BJ) single points along a path, in PySCF (21 atoms): 1,368 s on 32 vCPUs (AMD EPYC).", "ωB97X-D3(BJ) relaxation of a complex, its vibrations, and single points in four functionals, in PySCF (21 atoms): 6,370 s on 32 vCPUs (Intel Xeon).", "CCSD(T) in a triple-zeta basis, and MP2 in that and a quadruple-zeta one, in PySCF, 2 runs (6 to 12 atoms): 1,318 to 5,259 s each on 32 vCPUs (AMD EPYC, Intel Xeon).", "CCSD(T) in a triple-zeta basis, and MP2 in that and a quadruple-zeta one, in PySCF, 2 runs (9 to 15 atoms): 474 to 1,568 s each on 16 vCPUs (AMD EPYC, Intel Xeon)."]}